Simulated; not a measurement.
{"property": "ideal shear strength", "host": "GaAs", "host_structure": "zinc-blende", "load": "shear on (1 1 1) along [1 1 -2]", "guest": "Al on 1 of 8 Ga sites", "cell": "Ga7AlAs8", "series": ["The ideal strength of zinc-blende GaAs in shear on (1 1 1) along [1 1 -2], with a guest on 1 of 8 Ga sites", "The ideal strength of zinc-blende GaAs in shear on (1 1 1) along [1 1 -2], by its share of Al on Ga sites"], "definition": "The crystal's (1 1 1) planes, whose normal is z, are sheared evenly towards [1 1 -2], which is x, with its atoms and the other five stresses relaxed. The guests form an ordered, neutral superlattice, whether or not so much would dissolve. Its planes of guests can set the peak, so a random solution's strength may be quite different. The ideal strength is the first peak of the true stress against the engineering strain, along a path that keeps the cell's periodicity and the symmetry that the load leaves. It is an upper bound for a crystal with no defects, and real ones usually fail far below it.", "method": "r²SCAN, PBEsol and RPBE each relaxed the crystal and followed its own path, in VASP 6.6.1 (a patched build), in a cell of 16 atoms with 216 k-points and Gaussian smearing of 0.1 eV. All values are from plane waves to 600 eV and the PAW datasets Ga_h, Al and As_d. Stresses were corrected for the basis's Pulay stress. An optimiser of ours relaxed whatever the load's symmetry leaves free, until what was left should change the stress by about 1% or 0.02 GPa, though a point, even the peak, can be some 6% high where the crystal is about to give way. The highest point was then nudged, within that symmetry, and relaxed again more tightly. A fall of under 2% or 0.1 GPa isn't counted as a peak. The peak is the highest calculated point, so its strain can be off by half a step, and its stress can be about 2% low. HSE06 is a single point at r²SCAN's peak, on 8 k-points. Its stress is the slope of its energy along that path, with r²SCAN's change to the finer mesh added, so it only estimates its own peak. The runs had no spin, and at the highest stress a start from parallel moments found no lower state. With no load, the cell was also relaxed from a shake, which found nothing over 0.015 eV lower. It was then relaxed with each unlike bond of the guest pulled open by 1 Å, which found nothing over 0.01 eV lower. The pure host's path, on its own usual k-mesh, was tested near its highest stress, and further back if it was unstable there. The test took the phonons by finite displacements (Phonopy), at the 16 wavevectors of a supercell of 32 atoms with 64 k-points, and long waves in every direction from the elastic constants under that stress. It misses instabilities at other wavevectors, and any that has healed by that strain. Wavevectors are in the conventional cell's reciprocal vectors. Gaps are those on the k-mesh. There is no spin–orbit coupling, zero-point motion or temperature.", "known_errors": "Values of this sort haven't been checked against measurements. In a sample of cases, a finer k-mesh with less smearing moved most peaks by under 1%, but several metals' by up to 7%. Where a curve pauses, the mesh can also decide whether that pause counts as the first peak, and so change the value severalfold. Single points in a second code, our DFT code, on the same structures gave most peak stresses within 2%, and all over 1 GPa within 6%. Where PBEsol's peak was estimated in the same way as HSE06's, as a test, it missed that functional's own by 1% at the median, but by over 10% in a few cases. ", "doubts": ["Some of these results are doubtful; see the notes after them."], "peak_stress_GPa": {"r2SCAN": 6.4, "PBEsol": 5.0, "RPBE": 5.31, "HSE06": 6.2}, "agreement": "The methods span 1.4 GPa, or 24% of their mean size.", "strain_at_the_peak_percent": {"r2SCAN": 42.0, "PBEsol": 28.0, "RPBE": 31.5}, "how_the_path_ends": {"r2SCAN, PBEsol and RPBE": "The stress passes through a smooth peak."}, "earlier_instability": "Whether a distortion that the path forbids sets in earlier wasn't tested. In r²SCAN, in the pure host, no tested phonon or long wave is clearly unstable at a strain of 28.0%, where the stress is 97% of its highest.", "pure_host_peak_stress_on_the_same_k_points_GPa": {"r2SCAN": 6.35, "PBEsol": 5.04, "RPBE": 5.3}, "change_from_the_pure_host_percent": {"r2SCAN": 0.7, "PBEsol": -0.8, "RPBE": 0.2}, "agreement_on_the_change": "Every method is within 2 percentage points of zero.", "unstrained_crystal": {"space_group": "F-43m (216)", "conventional_cell_to_which_the_indices_refer_as_a_mean_over_the_supercell": {"r2SCAN": {"a_ang": 5.671}, "PBEsol": {"a_ang": 5.663}, "RPBE": {"a_ang": 5.8}}, "volume_that_the_guest_adds_good_to_about_1_r2SCAN_ang3": 0.2, "structure_r2SCAN": {"cell_ang": [[-2.315, 4.01, 6.548], [-2.315, -4.01, 6.548], [4.63, 0.0, 6.548]], "atoms_ang": ["As 0.000 0.000 2.452", "Ga 2.313 0.000 3.276", "As 2.318 0.000 5.731", "Ga -1.157 -2.003 3.276", "As -1.159 -2.008 5.731", "Ga 1.157 -2.003 6.547", "As 1.158 -2.005 9.004", "Ga -1.157 2.003 3.276", "As -1.159 2.008 5.731", "Ga 1.157 2.003 6.547", "As 1.158 2.005 9.004", "Ga -2.313 0.000 6.547", "As -2.315 0.000 9.004", "Ga 0.000 0.000 9.822", "As 0.000 0.000 12.278", "Al 0.000 0.000 0.000"]}}, "path_r2SCAN": {"columns": ["strain_percent", "stress_GPa", "energy_meV_per_atom", "volume_change_percent", "strain_along_z_percent", "the_Ga–As_bond_that_stretches_most_ang", "gap_eV"], "rows": ["0.0 | 0.0 | 0.0 | 0.0 | 0.0 | 2.457 | 1.04", "1.4 | 0.53 | 0.6 | 0.0 | 0.0 | 2.457 | 0.99", "3.5 | 1.29 | 3.3 | 0.0 | 0.0 | 2.459 | 0.92", "7.0 | 2.42 | 12.7 | -0.1 | 0.1 | 2.463 | 0.79", "10.5 | 3.4 | 27.5 | -0.2 | 0.1 | 2.468 | 0.67", "14.0 | 4.22 | 46.9 | -0.4 | 0.2 | 2.477 | 0.53", "17.5 | 4.9 | 70.2 | -0.6 | 0.2 | 2.485 | 0.34", "21.0 | 5.45 | 96.9 | -0.9 | 0.1 | 2.496 | 0.13", "24.5 | 5.89 | 126.3 | -1.3 | 0.0 | 2.508 | 0.0", "28.0 | 6.17 | 157.4 | -1.8 | -0.2 | 2.52 | 0.0", "31.5 | 6.34 | 189.9 | -2.4 | -0.5 | 2.534 | 0.0", "35.0 | 6.34 | 223.1 | -3.1 | -0.8 | 2.548 | 0.0", "38.5 | 6.34 | 256.3 | -4.0 | -1.3 | 2.559 | 0.0", "42.0 | 6.4 | 289.2 | -4.9 | -1.7 | 2.576 | 0.0", "45.5 | 6.24 | 321.1 | -5.8 | -2.0 | 2.593 | 0.0"]}, "path_PBEsol_strain_percent_and_stress_GPa": "0.0 0.0; 1.4 0.48; 3.5 1.15; 7.0 2.17; 10.5 3.02; 14.0 3.73; 17.5 4.29; 21.0 4.69; 24.5 4.92; 28.0 5.0; 31.5 4.87", "path_RPBE_strain_percent_and_stress_GPa": "0.0 0.0; 1.4 0.45; 3.5 1.09; 7.0 2.06; 10.5 2.89; 14.0 3.6; 17.5 4.18; 21.0 4.64; 24.5 4.98; 28.0 5.2; 31.5 5.31; 35.0 5.27; 38.5 5.15", "at_the_highest_stress_r2SCAN": {"space_group": "Cm (8)", "stresses_xx_yy_zz_yz_xz_xy_GPa_tension_positive": [-0.03, -0.02, -0.01, 0.0, 6.4, 0.0], "bonds_in_the_cell_with_their_lengths_unstrained_and_here_ang": ["2 Ga–As: 2.46 to 2.58", "2 Ga–As: 2.46 to 2.57", "1 Al–As: 2.45 to 2.55", "2 Ga–As: 2.46 to 2.56", "1 Al–As: 2.45 to 2.54", "6 Ga–As: 2.46 to 2.55", "2 Ga–As: 2.46 to 2.54", "12 Ga–As: 2.46 to 2.45", "2 Al–As: 2.45 to 2.44", "2 Ga–As: 2.46 to 2.44"], "structure": {"cell_ang": [[0.619, 4.216, 6.437], [0.619, -4.216, 6.437], [7.012, 0.0, 6.437]], "atoms_ang": ["As 1.101 0.000 2.356", "Ga 3.492 0.000 3.237", "As 4.588 0.000 5.547", "Ga 0.287 -2.105 3.299", "As 1.357 -2.123 5.610", "Ga 3.745 -2.102 6.473", "As 4.919 -2.094 8.766", "Ga 0.287 2.105 3.299", "As 1.357 2.123 5.610", "Ga 3.745 2.102 6.473", "As 4.919 2.094 8.766", "Ga 0.562 0.000 6.503", "As 1.705 0.000 8.792", "Ga 4.080 0.000 9.712", "As 5.200 0.000 12.006", "Al -0.091 0.000 0.107"]}}, "gaps_there_on_HSE06's_mesh_eV": {"HSE06": 0.0, "r2SCAN": 0.0}, "notes_on_the_results": {"doubts": ["The peak is far out, so a distortion that the path forbids may well set in much earlier."]}, "run_times": ["r²SCAN relaxation of the crystal, in VASP, 2 runs (2 atoms): 92 to 220 s each on 16 vCPUs (AMD EPYC).", "r²SCAN relaxations of the crystal with its guest, in VASP (16 atoms): 1,881 s on 32 vCPUs (AMD EPYC).", "r²SCAN relaxation of the crystal, in VASP (16 atoms): 3,090 s on 32 vCPUs (AMD EPYC).", "r²SCAN relaxations along the path, in VASP, 12 runs (16 atoms): 1,270 to 7,368 s each on 32 vCPUs (AMD EPYC, Intel Xeon).", "r²SCAN relaxations along the path, in VASP, 9 runs (2 atoms): 674 to 1,684 s each on 16 vCPUs (AMD EPYC).", "r²SCAN phonons and stiffness of the unstrained crystal, in VASP (32 atoms): 3,883 s on 32 vCPUs (AMD EPYC).", "r²SCAN phonons and stiffness of the strained crystal, in VASP (32 atoms): 16,834 s on 32 vCPUs (AMD EPYC).", "r²SCAN single point at the peak, and a trial of moments, in VASP (16 atoms): 3,213 s on 32 vCPUs (AMD EPYC).", "HSE06 single point at the peak, in VASP (16 atoms): 1,658 s on 32 vCPUs (AMD EPYC).", "r²SCAN single point at the peak, in VASP (16 atoms): 920 s on 32 vCPUs (AMD EPYC).", "PBEsol relaxation of the crystal, in VASP (16 atoms): 161 s on 32 vCPUs (AMD EPYC).", "PBEsol relaxations along the path, in VASP, 3 runs (16 atoms): 513 to 1,333 s each on 32 vCPUs (AMD EPYC, Intel Xeon).", "PBEsol relaxation of the crystal, in VASP (2 atoms): 13 s on 16 vCPUs (AMD EPYC).", "PBEsol relaxations along the path, in VASP (2 atoms): 571 s on 16 vCPUs (AMD EPYC).", "RPBE relaxation of the crystal, in VASP (16 atoms): 168 s on 32 vCPUs (AMD EPYC).", "RPBE relaxations along the path, in VASP, 3 runs (16 atoms): 1,099 to 1,259 s each on 32 vCPUs (AMD EPYC).", "RPBE relaxation of the crystal, in VASP (2 atoms): 30 s on 16 vCPUs (AMD EPYC).", "RPBE relaxations along the path, in VASP (2 atoms): 781 s on 16 vCPUs (AMD EPYC)."]}